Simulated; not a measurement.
{"series": "Paramagnetic Co on a cation's site, where that cation's formal charge and the defect's charge add to +6, with S = 3/2", "what_changes": "the host or the site, and with them perhaps the atom that holds the spin", "about": "These values are gathered from the members' own records, and the series may have further members that aren't given here. A pair of members is compared in the methods that have both. The methods disagree on it if two put it in opposite orders, each by more than any stated margin, and it's otherwise too close to tell if one is within that margin. Signs are counted likewise. A percentage is null where the mean size is within the margin. Agreement between methods doesn't show that they're right.", "quantities": [{"quantity": "the isotropic hyperfine coupling of ⁵⁹Co, in MHz", "methods_and_checks": ["These are calculated by DFT in VASP, in HSE06, a dielectric-dependent PBE0, r²SCAN and PBEsol, all at HSE06's static structure, with no spin–orbit coupling. Even in the hybrids, a small isotropic part can be off by tens of per cent or more for that reason, as each record's tests on radicals show. Each cell has one k-point. For the same spin density a coupling goes as 1/S. Against measured couplings, HSE06's median error in size was 7% for nuclei other than transition-metal guests' own, which passed our check, and 39% for those, which missed it: d³ and d⁵ ions were too small, and the d⁷ and d⁸ ions of Co, Ni and Cu too large."], "members": [{"member": "Co_Hf(+2) in monoclinic HfO₂", "note": "another state is close; perhaps not the lowest state. In PBEsol its spin has another shape than in HSE06, and is probably another state's.", "HSE06": -51.4, "DD-PBE0": -52.2, "PBEsol": -63.2}, {"member": "Co_Ti(+2) in anatase TiO₂", "note": "another state is close; perhaps not the lowest state. In PBEsol its spin has another shape than in HSE06, and is probably another state's.", "HSE06": -75.0, "DD-PBE0": -76.0, "r²SCAN": -78.8, "PBEsol": -74.5}, {"member": "Co_Ti(+2) in rutile TiO₂", "note": "perhaps not the lowest state", "HSE06": -59.1, "DD-PBE0": -64.5, "r²SCAN": -69.8, "PBEsol": -66.6}]}, {"quantity": "the net spin in the space that is nearer to the guest than to any other atom, in electrons", "methods_and_checks": ["These are calculated by DFT in VASP, in HSE06, a dielectric-dependent PBE0, r²SCAN and PBEsol, all at HSE06's static structure, with no spin–orbit coupling. Even in the hybrids, a small isotropic part can be off by tens of per cent or more for that reason, as each record's tests on radicals show. Each cell has one k-point. For the same spin density a coupling goes as 1/S. Against measured couplings, HSE06's median error in size was 7% for nuclei other than transition-metal guests' own, which passed our check, and 39% for those, which missed it: d³ and d⁵ ions were too small, and the d⁷ and d⁸ ions of Co, Ni and Cu too large."], "members": [{"member": "Co_Hf(+2) in monoclinic HfO₂", "note": "another state is close; perhaps not the lowest state", "HSE06": 1.09, "DD-PBE0": 1.055, "r²SCAN": 0.975, "PBEsol": 1.108}, {"member": "Co_Ti(+2) in anatase TiO₂", "note": "another state is close; perhaps not the lowest state", "HSE06": 0.961, "DD-PBE0": 1.02, "r²SCAN": 1.077, "PBEsol": 1.125}, {"member": "Co_Ti(+2) in rutile TiO₂", "note": "perhaps not the lowest state", "HSE06": 0.317, "DD-PBE0": 0.624, "r²SCAN": 0.738, "PBEsol": 0.955}], "agreement": {"margin": 0.02, "all methods": {"on_each_member's_sign": {"agree": 3, "disagree": 0}, "on_each_pair's_order": {"agree": 2, "disagree": 1}}, "DD-PBE0 against HSE06": {"on_each_member's_sign": {"agree": 3, "disagree": 0}, "on_each_pair's_order": {"agree": 3, "disagree": 0}, "mean_difference": 0.11, "mean_absolute_difference_as_percent_of_the_mean_size": 16.9, "mean_absolute_difference_in_changes_between_members_as_percent_of_their_mean_size": 44.2}, "r²SCAN against HSE06": {"on_each_member's_sign": {"agree": 3, "disagree": 0}, "on_each_pair's_order": {"agree": 2, "disagree": 1}, "mean_difference": 0.141, "mean_absolute_difference_as_percent_of_the_mean_size": 27.5, "mean_absolute_difference_in_changes_between_members_as_percent_of_their_mean_size": 69.3}, "PBEsol against HSE06": {"on_each_member's_sign": {"agree": 3, "disagree": 0}, "on_each_pair's_order": {"agree": 2, "disagree": 0, "too_close_to_tell": 1}, "mean_difference": 0.273, "mean_absolute_difference_as_percent_of_the_mean_size": 34.6, "mean_absolute_difference_in_changes_between_members_as_percent_of_their_mean_size": 80.2}}}]}